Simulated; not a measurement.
{"formula": "YAu2(SO4)4", "space_group": "C2/m", "property": "magnetic ground state among collinear orders", "method": {"name": "r²SCAN", "program": "dft", "known_error": "On insulators without a U in our tests, it told rightly whether a magnet has a net moment or is an antiferromagnet in 124 of 135, missed measured ordered moments by 0.4 μB on average, and gave an order to 9 of 22 that really have none. Its competing phases and elements may have used one too. Put on one zero, their energies agreed within 0.13 meV per atom in nine of ten, but about one magnetic run in fifty ended in another state."}, "notes": ["The moments are spins alone, and a site's is that within a sphere whose radius is about 0.4 of its atom's shortest bond.", "A label such as Au1 counts that element's sites, in the structure's order.", "The values with spin–orbit coupling rest on a further run, with no atom moved and the spins started along c. All the others leave it out."], "caution": "Some of these results are doubtful; see the notes after them.", "values": {"magnetic_order": "ferromagnetic", "kind_of_order_is_decided_in_this_method": false, "net_moment_μB_per_formula_unit": 1.0, "magnetisation_T": 0.037, "site_moments_μB": {"Au1": 0.52, "O3": 0.08}, "with_spin_orbit": {"sizes_of_spin_moments_μB": {"Au": {"from": 0.0, "to": 0.51}}, "net_spin_moment_μB_per_formula_unit": 0.98}, "without_it_on_the_same_k_points": {"sizes_of_spin_moments_μB": {"Au": {"from": 0.0, "to": 0.52}}, "net_spin_moment_μB_per_formula_unit": 1.0}, "list_of_orders": [{"order": "spins opposed in half of the Au1–Au1 pairs at 6.26 Å and all at 8.58 Å", "energy_meV_per_magnetic_atom": -0.3}, {"order": "spins opposed in none of the Au1–Au1 pairs at 6.26 Å and all at 8.58 Å", "energy_meV_per_magnetic_atom": -0.3}, {"order": "spins opposed in half of the Au1–Au1 pairs at 6.26 Å and none at 8.58 Å", "energy_meV_per_magnetic_atom": -0.2}, {"order": "spins opposed in all of the Au1–Au1 pairs at 6.26 Å and all at 8.58 Å", "energy_meV_per_magnetic_atom": -0.1}, {"order": "parallel spins", "energy_meV_per_magnetic_atom": 0}]}, "structure": {"cell": {"a": 8.845, "b": 8.86, "c": 8.578, "beta": 108.41}, "sites": [["Y", "2a", 0, 0, 0], ["Au", "2c", 0, 0, 0.5], ["Au", "2d", 0, 0.5, 0.5], ["S", "8j", 0.1724, 0.2509, 0.7435], ["O", "8j", 0.0238, 0.3496, 0.6801], ["O", "8j", 0.1409, 0.1581, 0.8699], ["O", "8j", 0.1873, 0.1582, 0.605], ["O", "8j", 0.1863, 0.1548, 0.1968]], "relaxed_in": "r²SCAN", "starting_structure": "a guess, made by putting other elements into another crystal's structure, and relaxing or resizing it with learned potentials"}, "ground_state": {"method": "r²SCAN", "program": "dft", "energy_above_hull_meV_per_atom": 16}, "notes_on_the_results": {"notes": ["By their coarse meshes of k-points, the list's energies can be several meV off.", "The lowest orders that were compared lie within 1 meV per magnetic atom of each other, so in this method the crystal would order only below about 10 K, if at all, unless other pairs of spins couple more strongly.", "The magnetic order is undecided, since the lowest states are too close to rank with confidence. One of them has opposed spins and no net moment, and the values are for another.", "No state is clearly lower than this one, of those found from seven collinear starts. The list's distances and energies, per magnetic atom, are from rougher runs with fewer k-points, on the structure relaxed from parallel spins. With the full k-points, and relaxed only where that promised a gain, the best other state lies 0.3 meV per magnetic atom lower. That is so slight that parallel spins are shown by convention. The gap depends on the order: in r²SCAN and on the same k-points, another state, with opposed spins and no net moment, has a gap that is 0.08 eV wider. The list leaves out further states, from 0.0 up. The atoms that count as magnetic here are half of the Au.", "Without a U, the gap in r²SCAN of a compound with moments on an open d shell can be several times too narrow."]}}